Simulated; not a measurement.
{"series": "Adsorption of AlMe3 on bare oxides, beyond DFT", "what_changes": "the oxide", "about": "These values are gathered from the members' own records, and the series may have further members that aren't given here. A pair of members is compared in the methods that have both. The methods disagree on it if two put it in opposite orders, each by more than any stated margin, and it's otherwise too close to tell if one is within that margin. Signs are counted likewise. A percentage is null where the mean size is within the margin. Agreement between methods doesn't show that they're right.", "quantities": [{"quantity": "adsorption energy, in eV", "methods_and_checks": ["Plane-wave PAW DFT, with one adsorbate in a periodic slab's cell. A learned potential proposed the poses, r²SCAN+rVV10 relaxed the best, and the other functionals took its lowest structure, which they relaxed again on metals and left as it was elsewhere, so another form may be lower in them. Each value is for the lowest structure found in which the adsorbate stays whole, counted from the clean slab and the free adsorbate, and is negative for binding. A member that reacted in every start, or in effect in its lowest structure, is missing. Reactions weren't searched for and no barrier was calculated, so a member with no remark on a lower product may be only metastable too. Members can also differ in their cell, as each one's coverage shows, and unlike surfaces in their slab's thickness and in how fully they're ended. The methods beyond DFT are single points on r²SCAN+rVV10's structures. The RPA takes the whole slab and PBEsol's orbitals, and rSE adds renormalised single excitations. A CCSD(T)-corrected value is RPA+rSE's on the slab, or failing that r²SCAN+rVV10's, plus CCSD(T)'s difference from it on a capped cluster."], "members": [{"member": "bare MgO(100)", "note": "0.7 per nm²; Al bonded to the surface's O at 1.86 Å; counted from the monomer, though its vapour can be largely dimers; in r²SCAN+rVV10 its class is unchecked against measurements; in RPA+rSE its class is unchecked against measurements", "RPA+rSE": -1.85, "RPA": -1.64, "r²SCAN+rVV10": -2.03, "rev-vdW-DF2": -1.65, "RPBE-D3": -1.97, "HSE06-D3": -2.31, "ωB97M-V": -2.01}, {"member": "bare α-Al₂O₃(0001)", "note": "0.7 per nm²; Al bonded to the surface's O at 1.91 Å; counted from the monomer, though its vapour can be largely dimers; the search also met a lower product of a reaction, at -4.42 eV in r²SCAN+rVV10; in r²SCAN+rVV10 its class is unchecked against measurements; in RPA+rSE its class is unchecked against measurements", "RPA+rSE": -3.6, "RPA": -3.43, "r²SCAN+rVV10": -3.96, "rev-vdW-DF2": -3.52, "RPBE-D3": -3.42, "HSE06-D3": -4.04, "ωB97M-V": -3.85}, {"member": "bare α-quartz SiO₂(0001), closed by siloxane bridges", "note": "0.7 per nm²; Al partly bonded to the surface's O at 2.34 Å; counted from the monomer, though its vapour can be largely dimers; in r²SCAN+rVV10 its class is unchecked against measurements; in CCSD(T) its class is unchecked against measurements", "CCSD(T)-corrected": -0.47, "RPA+rSE": -0.51, "RPA": -0.37, "r²SCAN+rVV10": -0.57, "rev-vdW-DF2": -0.46, "RPBE-D3": -0.45, "HSE06-D3": -0.62, "ωB97M-V": -0.61}, {"member": "bare anatase TiO₂(101)", "note": "0.9 per nm²; Al bonded to the surface's O at 1.82 Å; counted from the monomer, though its vapour can be largely dimers; in r²SCAN+rVV10 its class is unchecked against measurements; in RPA+rSE its class is unchecked against measurements", "RPA+rSE": -1.79, "RPA": -1.34, "r²SCAN+rVV10": -1.65, "rev-vdW-DF2": -1.37, "RPBE-D3": -1.37, "HSE06-D3": -1.8, "ωB97M-V": -1.59}, {"member": "bare Cu₂O(111)", "note": "0.8 per nm²; C bonded to the surface's Cu at 1.94 Å; counted from another form of the clean slab, 0.12 eV below its first in r²SCAN+rVV10; counted from the monomer, though its vapour can be largely dimers; the search also met a lower product of a reaction, at -4.03 eV in r²SCAN+rVV10; in r²SCAN+rVV10 its class is unchecked against measurements; in RPA+rSE its class is unchecked against measurements", "RPA+rSE": -2.56, "RPA": -2.18, "r²SCAN+rVV10": -2.42, "rev-vdW-DF2": -2.08, "RPBE-D3": -2.35, "HSE06-D3": -2.68, "ωB97M-V": -2.63}, {"member": "bare wurtzite ZnO(10-10)", "note": "0.7 per nm²; Al bonded to the surface's O at 1.81 Å; counted from the monomer, though its vapour can be largely dimers; the search also met a lower product of a reaction, at -2.85 eV in r²SCAN+rVV10; in r²SCAN+rVV10 its class is unchecked against measurements; in RPA+rSE its class is unchecked against measurements", "RPA+rSE": -2.23, "RPA": -2.16, "r²SCAN+rVV10": -2.49, "rev-vdW-DF2": -2.15, "RPBE-D3": -2.31, "HSE06-D3": -2.57, "ωB97M-V": -2.5}, {"member": "bare β-Ga₂O₃(010)", "note": "0.7 per nm²; Al bonded to the surface's O at 1.76 Å, with 1 Al–C bond much stretched; counted from a metastable form of the clean slab; counted from the monomer, though its vapour can be largely dimers; the search also met a lower product of a reaction, at -4.84 eV in r²SCAN+rVV10; in r²SCAN+rVV10 its class is unchecked against measurements; its own record has a doubt; in RPA+rSE its class is unchecked against measurements", "RPA+rSE": -2.49, "RPA": -2.35, "r²SCAN+rVV10": -2.72, "rev-vdW-DF2": -2.31, "RPBE-D3": -2.09, "HSE06-D3": -2.7, "ωB97M-V": -2.73}, {"member": "bare bixbyite Y₂O₃(111)", "note": "0.5 per nm²; Al bonded to the surface's O at 1.80 Å; counted from the monomer, though its vapour can be largely dimers; in r²SCAN+rVV10 its class is unchecked against measurements; in RPA+rSE its class is unchecked against measurements", "RPA+rSE": -2.78, "RPA": -2.66, "r²SCAN+rVV10": -2.93, "rev-vdW-DF2": -2.55, "RPBE-D3": -2.46, "HSE06-D3": -3.09, "ωB97M-V": -2.95}, {"member": "bare bixbyite In₂O₃(111)", "note": "0.6 per nm²; Al bonded to the surface's O at 1.79 Å; counted from the monomer, though its vapour can be largely dimers; the search also met a lower product of a reaction, at -4.35 eV in r²SCAN+rVV10; that product may have a partly filled band, so its energy may depend more than usual on the coverage; in r²SCAN+rVV10 its class is unchecked against measurements; its own record has a doubt; in RPA+rSE its class is unchecked against measurements", "RPA+rSE": -2.2, "RPA": -2.13, "r²SCAN+rVV10": -2.45, "rev-vdW-DF2": -2.03, "RPBE-D3": -1.88, "HSE06-D3": -2.53, "ωB97M-V": -2.5}, {"member": "bare rutile SnO₂(110)", "note": "0.8 per nm²; C partly bonded to the surface's Sn at 2.75 Å; counted from the monomer, though its vapour can be largely dimers; the search also met a lower product of a reaction, at -3.92 eV in r²SCAN+rVV10; that product may have a partly filled band, so its energy may depend more than usual on the coverage; in r²SCAN+rVV10 its class is unchecked against measurements; its own record has a doubt; in RPA+rSE its class is unchecked against measurements. ", "RPA+rSE": -1.01, "RPA": -0.95, "r²SCAN+rVV10": -1.3, "rev-vdW-DF2": -1.0, "RPBE-D3": -0.87, "HSE06-D3": -1.33, "ωB97M-V": -1.34}, {"member": "bare hexagonal La₂O₃(0001)", "note": "0.8 per nm²; Al bonded to the surface's O at 1.81 Å; counted from the monomer, though its vapour can be largely dimers; in r²SCAN+rVV10 its class is unchecked against measurements; in RPA+rSE its class is unchecked against measurements", "RPA+rSE": -2.36, "RPA": -2.28, "r²SCAN+rVV10": -2.55, "rev-vdW-DF2": -2.15, "RPBE-D3": -1.95, "HSE06-D3": -2.81, "ωB97M-V": -2.56}, {"member": "bare monoclinic HfO₂(-111)", "note": "0.8 per nm²; Al bonded to the surface's O at 1.79 Å; counted from the monomer, though its vapour can be largely dimers; in r²SCAN+rVV10 its class is unchecked against measurements; in RPA+rSE its class is unchecked against measurements", "RPA+rSE": -2.26, "RPA": -2.1, "r²SCAN+rVV10": -2.38, "rev-vdW-DF2": -1.98, "RPBE-D3": -1.87, "HSE06-D3": -2.49, "ωB97M-V": -2.42}], "agreement": {"margin": 0.05, "all methods": {"on_each_member's_sign": {"agree": 12, "disagree": 0}, "on_each_pair's_order": {"agree": 52, "disagree": 9, "too_close_to_tell": 5}}, "RPA against RPA+rSE": {"on_each_member's_sign": {"agree": 12, "disagree": 0}, "on_each_pair's_order": {"agree": 59, "disagree": 2, "too_close_to_tell": 5}, "mean_difference": 0.171, "mean_absolute_difference_as_percent_of_the_mean_size": 8.0, "mean_absolute_difference_in_changes_between_members_as_percent_of_their_mean_size": 14.6}, "r²SCAN+rVV10 against RPA+rSE": {"on_each_member's_sign": {"agree": 12, "disagree": 0}, "on_each_pair's_order": {"agree": 58, "disagree": 4, "too_close_to_tell": 4}, "mean_difference": -0.151, "mean_absolute_difference_as_percent_of_the_mean_size": 9.2, "mean_absolute_difference_in_changes_between_members_as_percent_of_their_mean_size": 19.8}, "rev-vdW-DF2 against RPA+rSE": {"on_each_member's_sign": {"agree": 12, "disagree": 0}, "on_each_pair's_order": {"agree": 58, "disagree": 3, "too_close_to_tell": 5}, "mean_difference": 0.199, "mean_absolute_difference_as_percent_of_the_mean_size": 9.3, "mean_absolute_difference_in_changes_between_members_as_percent_of_their_mean_size": 18.3}, "RPBE-D3 against RPA+rSE": {"on_each_member's_sign": {"agree": 12, "disagree": 0}, "on_each_pair's_order": {"agree": 57, "disagree": 4, "too_close_to_tell": 5}, "mean_difference": 0.221, "mean_absolute_difference_as_percent_of_the_mean_size": 11.9, "mean_absolute_difference_in_changes_between_members_as_percent_of_their_mean_size": 24.6}, "HSE06-D3 against RPA+rSE": {"on_each_member's_sign": {"agree": 12, "disagree": 0}, "on_each_pair's_order": {"agree": 60, "disagree": 2, "too_close_to_tell": 4}, "mean_difference": -0.278, "mean_absolute_difference_as_percent_of_the_mean_size": 13.0, "mean_absolute_difference_in_changes_between_members_as_percent_of_their_mean_size": 19.0}, "ωB97M-V against RPA+rSE": {"on_each_member's_sign": {"agree": 12, "disagree": 0}, "on_each_pair's_order": {"agree": 62, "disagree": 2, "too_close_to_tell": 2}, "mean_difference": -0.171, "mean_absolute_difference_as_percent_of_the_mean_size": 9.6, "mean_absolute_difference_in_changes_between_members_as_percent_of_their_mean_size": 16.6}}}]}